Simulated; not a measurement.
{"material": "R-3 CrCl₃(0001) on Fm-3m Na₂O(111)", "family": "junctions of semiconductors and insulators", "design": {"substrate": "Na2O", "film": "CrCl3", "fit": 1}, "method": "One abrupt interface between two stoichiometric slabs in vacuum, at 0 K, with the film strained to the substrate. Indices are on the axes of each space group's standard setting. Each crystal was relaxed beforehand in r²SCAN+rVV10 in VASP. The learned potential PET-MAD ranked its faces and endings, and with D3 chose the arrangement, and but for magnetic metals and some other magnets set the film's thinning and inner displacements and each slab's far face, which DFT holds as they are. r²SCAN+rVV10 in our DFT code (PAW, 480 eV, dipole correction) relaxed up to 6 Å on each side of the interface, and the same atoms of each slab alone, for up to three pairs of endings. The values are those of the pair with the highest work of separation less the cost of its two cuts, which is the potential's less what the bare slabs gain in DFT. Band edges are those of the unstrained bulk crystals in HSE06, plus any spin–orbit shift from r²SCAN in VASP, lined up by the atoms' potentials in each slab's middle, and followed to the interface along any field there.", "check_against_measurements": {"summary": "The valence offsets were compared with published measurements on 103 pairs, whatever face was measured, and the conduction offsets on 40, many of them derived from measured gaps. They were 0.91 and 0.93 eV off (root mean square). Half of the valence offsets were within 0.38 eV, but 19 missed by over 1 eV, and the worst by 3.9 eV. Sorted afterwards, those with a face that is said to be made neutral by a partly filled plane, or with a warning of a field, did no better than predicting no change, and those with a gap of over 6 eV were about 1.2 eV off. The work and the dipole are unchecked. About a fifth of the library was added after this comparison: most of its magnets, ordered alloys and semimetals, every crystal of over 24 atoms, and those with Pr, Nd or a noble gas.", "properties": {"valence offset": {"bar": "missed, with a mean error in a change of 0.92 eV, against a bar of 0.35 and 1.76 for predicting no change", "least_change_taken_as_resolved": "0.95 eV"}, "conduction offset": {"bar": "missed, with a mean error in a change of 0.70 eV, against a bar of 0.35 and 1.42 for predicting no change", "least_change_taken_as_resolved": "0.95 eV"}}}, "known_limit": "Our DFT code often warns that a k-mesh, which is shifted off Γ, lacks the crystal's symmetry. For 107 bulk crystals with that warning, the HSE06 gaps were within 0.1 eV of VASP's. Its effect on the slabs is untested.", "warnings": ["HSE06 can miss a magnet's gap by over 1 eV. It makes those of iron(III)'s and chromium(III)'s oxides too wide, and those of manganese(II)'s compounds too narrow.", "Nothing tests how far the two crystals would react in time, or whether this interface could be grown. Other faces, endings or oxygen contents can give very different values."], "caution": "Some of these results are doubtful; see the notes after them.", "substrate": {"formula": "Na2O", "space_group": "Fm-3m", "lattice_lengths_A": [5.461, 5.461, 5.461], "face": "(111)", "cells_in_the_ending": 1, "outer_planes_before_relaxing": "Na, O at 0.8 Å, Na at 1.6 Å", "on_the_relaxed_bare_face": "each element's outermost atom lies at a depth of 0.0 Å for Na and 0.8 Å for O", "hse06_gap_eV": 3.59, "r2scan_rvv10_gap_without_spin_orbit_coupling_eV": 2.64, "spin_orbit_coupling_included": false, "bare_ionisation_energy_eV": 3.93, "bare_electron_affinity_eV": 0.34}, "film": {"formula": "CrCl3", "space_group": "R-3", "lattice_lengths_A": [5.952, 5.952, 17.203], "face": "(0001)", "cells_in_the_ending": 1, "outer_planes_before_relaxing": "Cl₃, Cr₂ at 1.3 Å, Cl₃ at 2.7 Å", "on_the_relaxed_bare_face": "each element's outermost atom lies at a depth of 0.0 Å for Cl and 1.3 Å for Cr", "note": "The lattice lengths are the unstrained crystal's, and the bare levels the strained film's.", "hse06_gap_eV": 3.91, "r2scan_rvv10_gap_without_spin_orbit_coupling_eV": 2.43, "spin_orbit_coupling_included": false, "bare_ionisation_energy_eV": 8.32, "bare_electron_affinity_eV": 4.41}, "fit": "3 cells of CrCl₃(0001) on 7 of Na₂O(111), with [1-100] along [2-31], in 90.4 Å² and 222 atoms; the film is strained by −0.9% and −0.9% in the plane and +1.0% along its normal", "values": {"valence_offset_eV": -2.4, "conduction_offset_eV": -2.08, "work_of_separation_J_per_m2": 0.35, "shortest_distance_across_A": 2.8, "interface_dipole_eV": 1.99, "alignment": "staggered (type II), with the lower conduction edge in CrCl₃ and the higher valence edge in Na₂O"}, "standard_errors": {}, "definitions": {"valence_offset_eV": "The film's valence edge less the substrate's.", "conduction_offset_eV": "The film's conduction edge less the substrate's.", "work_of_separation_J_per_m2": "The energy to part the interface into two relaxed slabs, with the film still strained.", "shortest_distance_across_A": "The shortest distance between an atom of the substrate and one of the film.", "interface_dipole_eV": "How far joining raises the film's levels against the substrate's, from where a common vacuum level puts them."}, "search": ["the learned potential PET-MAD, with D3's dispersion, relaxed 32 placings, and has a work of separation of 0.40 J/m² for this one", "Na₂O ends, before relaxing and in one cell of its face, in Na, O at 0.8 Å, Na at 1.6 Å", "CrCl₃ ends, before relaxing and in one cell of its face, in Cl₃, Cr₂ at 1.3 Å, Cl₃ at 2.7 Å", "the potential has no spin, and was given Al in place of Cr", "in the search, magnetic CrCl₃ kept its bulk's structure throughout"], "other_endings": [], "bonding": "shortest distance across 2.80 Å (Cl–Na, the film's atom first); contacts within 1.17 times their covalent radii and 0.7 Å of both atoms' shortest: Cl–Na 7.7 per nm² at 2.80–3.02 Å", "magnetism": ["bulk CrCl₃ is ferromagnetic, with 3.0 µB on Cr and 3.0 µB for each formula unit, which came lowest from 8 collinear starts in VASP's r²SCAN before it was relaxed, though another nearly ties with it; longer and non-collinear orders weren't tried, and the real crystal's may differ", "in our DFT code's spheres, which differ from VASP's, its magnetic atoms nearest the interface have 2.8 µB on Cr, against 2.7 µB on Cr at the bare face; inside the slab they have 2.7 µB on Cr", "with spins started as in the bulk, the joined cell has 72.0 µB, and its parts 72.0"], "moments_of_the_structures_atoms_bohr_magnetons": [0.0, -0.0, 0.0, 0.0, -0.0, 0.0, 0.0, -0.0, 0.0, 0.0, -0.0, 0.0, 0.0, -0.01, 0.0, 0.0, -0.1, 0.0, 0.0, -0.0, -0.0, 0.0, -0.0, 0.0, 0.0, -0.0, 0.0, 0.0, -0.0, 0.0, 0.0, -0.01, -0.0, 0.0, -0.11, 0.0, 0.0, -0.0, 0.0, 0.0, -0.0, 0.0, 0.0, -0.0, 0.0, 0.0, -0.0, 0.0, 0.0, -0.01, -0.0, 0.0, -0.11, 0.0, 0.0, -0.0, 0.0, 0.0, -0.0, 0.0, 0.0, -0.0, 0.0, 0.0, -0.0, 0.0, 0.0, -0.01, -0.0, 0.0, -0.11, 0.0, 0.0, -0.0, 0.0, 0.0, -0.0, 0.0, 0.0, -0.0, 0.0, 0.0, -0.0, 0.0, 0.0, -0.01, -0.0, 0.0, -0.1, 0.0, -0.0, -0.0, 0.0, 0.0, -0.0, 0.0, 0.0, -0.0, 0.0, 0.0, -0.0, 0.0, 0.0, -0.01, 0.0, 0.0, -0.1, 0.0, -0.0, -0.0, 0.0, 0.0, -0.0, 0.0, 0.0, -0.0, 0.0, 0.0, -0.0, 0.0, 0.0, -0.01, -0.0, 0.0, -0.11, 0.0, -0.01, -0.01, -0.01, 2.69, 2.69, -0.01, -0.01, -0.01, -0.01, -0.01, -0.01, 2.69, 2.69, -0.01, -0.01, -0.01, -0.01, -0.01, -0.01, 2.69, 2.69, -0.01, -0.01, -0.01, -0.01, -0.01, -0.01, 2.82, 2.79, -0.01, -0.01, -0.01, -0.01, -0.01, -0.01, 2.69, 2.69, -0.01, -0.01, -0.01, -0.01, -0.01, -0.01, 2.69, 2.69, -0.01, -0.01, -0.01, -0.01, -0.01, -0.01, 2.69, 2.69, -0.01, -0.01, -0.01, -0.01, -0.01, -0.01, 2.81, 2.78, -0.01, -0.01, -0.01, -0.01, -0.01, -0.01, 2.69, 2.69, -0.01, -0.01, -0.01, -0.01, -0.01, -0.01, 2.69, 2.69, -0.01, -0.01, -0.01, -0.01, -0.01, -0.01, 2.69, 2.69, -0.01, -0.01, -0.01, -0.01, -0.01, -0.01, 2.8, 2.77, -0.01, -0.01, -0.01], "structure": {"cell_A": [[-1.931, 10.032, 0.0], [-7.723, -6.688, 0.0], [0.0, 0.0, 53.76]], "symbols": "Na O Na Na O Na Na O Na Na O Na Na O Na Na O Na Na O Na Na O Na Na O Na Na O Na Na O Na Na O Na Na O Na Na O Na Na O Na Na O Na Na O Na Na O Na Na O Na Na O Na Na O Na Na O Na Na O Na Na O Na Na O Na Na O Na Na O Na Na O Na Na O Na Na O Na Na O Na Na O Na Na O Na Na O Na Na O Na Na O Na Na O Na Na O Na Na O Na Na O Na Na O Na Na O Na Cl Cl Cl Cr Cr Cl Cl Cl Cl Cl Cl Cr Cr Cl Cl Cl Cl Cl Cl Cr Cr Cl Cl Cl Cl Cl Cl Cr Cr Cl Cl Cl Cl Cl Cl Cr Cr Cl Cl Cl Cl Cl Cl Cr Cr Cl Cl Cl Cl Cl Cl Cr Cr Cl Cl Cl Cl Cl Cl Cr Cr Cl Cl Cl Cl Cl Cl Cr Cr Cl Cl Cl Cl Cl Cl Cr Cr Cl Cl Cl Cl Cl Cl Cr Cr Cl Cl Cl Cl Cl Cl Cr Cr Cl Cl Cl", "substrate_atoms": 126, "positions_from_the_learned_potential_A": [[-5.79, -3.35, 6.71], [-3.86, -2.23, 7.53], [-5.79, -1.12, 8.34], [-3.86, -2.23, 9.92], [-5.79, -1.12, 10.7], [-5.79, -3.34, 11.48], [-5.79, -1.11, 13.06], [-5.79, -3.34, 13.85], [-3.86, -2.23, 14.64], [-5.79, -3.34, 16.21], [-3.86, -2.23, 17.0], [-5.79, -1.11, 17.79], [-3.86, -2.23, 19.37], [-5.79, -1.12, 20.13], [-5.79, -3.35, 20.95], [-5.79, -1.12, 22.53], [-5.79, -3.35, 23.27], [-3.87, -2.24, 24.16], [-7.72, -0.01, 6.71], [-5.79, 1.11, 7.53], [-7.72, 2.23, 8.34], [-5.79, 1.11, 9.92], [-7.72, 2.23, 10.7], [-7.72, -0.0, 11.48], [-7.72, 2.23, 13.06], [-7.72, -0.0, 13.85], [-5.79, 1.11, 14.64], [-7.72, -0.0, 16.21], [-5.79, 1.11, 17.0], [-7.72, 2.23, 17.79], [-5.79, 1.11, 19.38], [-7.72, 2.23, 20.13], [-7.72, -0.01, 20.96], [-7.72, 2.21, 22.53], [-7.72, -0.01, 23.28], [-5.79, 1.11, 24.15], [-3.86, -0.01, 6.71], [-1.93, 1.11, 7.53], [-3.86, 2.23, 8.34], [-1.93, 1.11, 9.92], [-3.86, 2.23, 10.7], [-3.86, -0.0, 11.48], [-3.86, 2.23, 13.06], [-3.86, -0.0, 13.85], [-1.93, 1.11, 14.64], [-3.86, -0.0, 16.21], [-1.93, 1.11, 17.0], [-3.86, 2.23, 17.79], [-1.93, 1.11, 19.37], [-3.86, 2.23, 20.13], [-3.86, -0.01, 20.95], [-3.86, 2.22, 22.53], [-3.87, -0.0, 23.27], [-1.93, 1.11, 24.15], [-5.79, 3.34, 6.71], [-3.86, 4.46, 7.53], [-5.79, 5.57, 8.34], [-3.86, 4.46, 9.92], [-5.79, 5.57, 10.7], [-5.79, 3.34, 11.48], [-5.79, 5.57, 13.06], [-5.79, 3.34, 13.85], [-3.86, 4.46, 14.64], [-5.79, 3.34, 16.21], [-3.86, 4.46, 17.0], [-5.79, 5.57, 17.79], [-3.86, 4.46, 19.38], [-5.79, 5.57, 20.13], [-5.79, 3.34, 20.95], [-5.78, 5.57, 22.53], [-5.8, 3.34, 23.27], [-3.86, 4.46, 24.15], [-9.65, 3.34, 6.71], [-7.72, 4.46, 7.53], [-7.72, -4.46, 8.34], [-7.72, 4.46, 9.92], [-7.72, -4.46, 10.7], [0.0, 0.0, 11.48], [-7.72, -4.46, 13.06], [0.0, 0.0, 13.85], [-7.72, 4.46, 14.64], [0.0, 0.0, 16.21], [-7.72, 4.46, 17.0], [-7.72, -4.46, 17.79], [-7.73, 4.46, 19.37], [-7.73, -4.46, 20.14], [-1.93, 10.03, 20.96], [-7.73, -4.46, 22.53], [-0.0, 0.0, 23.28], [-7.72, 4.45, 24.1], [-1.93, 3.34, 6.71], [-7.72, -2.23, 7.53], [-1.92, 5.57, 8.34], [-7.72, -2.23, 9.92], [-1.93, 5.57, 10.7], [-1.93, 3.34, 11.48], [-1.93, 5.57, 13.06], [-1.93, 3.34, 13.85], [-7.72, -2.23, 14.64], [-1.93, 3.34, 16.21], [-7.72, -2.23, 17.0], [-1.93, 5.57, 17.79], [-7.72, -2.23, 19.37], [-1.93, 5.57, 20.13], [-1.93, 3.34, 20.96], [-1.93, 5.57, 22.53], [-1.94, 3.35, 23.29], [-7.72, -2.24, 24.15], [-3.86, 6.68, 6.71], [-1.93, 7.8, 7.53], [-1.92, -1.12, 8.34], [-1.93, 7.8, 9.92], [-1.93, -1.12, 10.7], [-3.86, 6.69, 11.48], [-1.93, -1.11, 13.06], [-3.86, 6.69, 13.85], [-1.93, 7.8, 14.64], [-3.86, 6.69, 16.21], [-1.93, 7.8, 17.0], [-1.93, -1.11, 17.79], [-1.93, 7.8, 19.38], [-1.93, -1.12, 20.13], [-3.86, 6.69, 20.95], [-1.93, -1.12, 22.54], [-3.86, 6.69, 23.28], [-1.93, 7.8, 24.15], [-4.43, -1.99, 47.05], [-5.91, 4.76, 47.05], [-7.05, -4.03, 47.05], [-5.15, -3.77, 45.71], [-2.58, -1.54, 45.7], [-5.23, 6.72, 44.36], [-7.62, 4.43, 44.36], [-6.47, -2.39, 44.36], [-5.72, 4.7, 41.26], [-3.33, 6.99, 41.26], [-2.54, 3.77, 41.26], [-6.44, 2.92, 39.92], [-3.87, 5.15, 39.91], [-4.58, 3.38, 38.57], [-5.04, 6.66, 38.57], [-1.97, 5.42, 38.57], [-7.01, -4.22, 35.47], [-4.62, -1.93, 35.47], [-5.76, 4.89, 35.47], [-3.87, 5.15, 34.12], [-5.15, -3.77, 34.12], [-2.01, 5.6, 32.78], [-4.4, 3.32, 32.78], [-5.19, 6.53, 32.78], [-4.43, -1.99, 29.68], [-5.91, 4.76, 29.68], [-7.05, -4.03, 29.68], [-5.15, -3.77, 28.33], [-2.58, -1.54, 28.33], [-5.23, 6.72, 26.99], [-7.62, 4.43, 26.99], [-6.47, -2.39, 26.99], [-8.3, 2.47, 47.05], [-7.84, -0.82, 47.05], [-3.19, 7.12, 47.05], [-9.01, 0.69, 45.71], [-6.44, 2.92, 45.7], [-7.16, 1.15, 44.36], [-1.83, 5.55, 44.36], [-2.61, 8.76, 44.36], [-7.65, -0.88, 41.26], [-5.26, 1.41, 41.26], [-4.48, -1.8, 41.26], [-8.37, -2.65, 39.92], [-5.8, -0.42, 39.91], [-6.52, -2.2, 38.57], [-6.98, 1.09, 38.57], [-3.9, -0.16, 38.57], [-3.15, 6.93, 35.47], [-8.48, 2.53, 35.47], [-7.69, -0.69, 35.47], [-5.8, -0.42, 34.12], [-9.01, 0.69, 34.12], [-3.94, 0.03, 32.78], [-6.33, -2.26, 32.78], [-7.12, 0.96, 32.78], [-8.3, 2.47, 29.68], [-7.84, -0.82, 29.68], [-3.19, 7.12, 29.68], [-9.01, 0.69, 28.33], [-6.44, 2.92, 28.33], [-7.16, 1.15, 26.99], [-1.83, 5.55, 26.99], [-2.61, 8.76, 26.99], [-2.5, 3.58, 47.05], [-2.04, 0.3, 47.05], [-5.12, 1.54, 47.05], [-3.22, 1.81, 45.71], [-8.37, -2.65, 45.7], [-1.37, 2.26, 44.36], [-3.76, -0.03, 44.36], [-4.54, 3.19, 44.36], [-1.86, 0.24, 41.26], [-7.19, -4.16, 41.26], [-8.34, 2.66, 41.26], [-2.58, -1.54, 39.92], [-7.73, -6.0, 39.91], [-2.65, 8.95, 38.57], [-1.18, 2.2, 38.57], [-7.76, 4.3, 38.57], [-5.08, 1.35, 35.47], [-2.69, 3.64, 35.47], [-1.9, 0.43, 35.47], [-7.73, -6.0, 34.12], [-3.22, 1.81, 34.12], [-7.8, 4.49, 32.78], [-2.47, 8.89, 32.78], [-1.32, 2.07, 32.78], [-2.5, 3.58, 29.68], [-2.04, 0.3, 29.68], [-5.12, 1.54, 29.68], [-3.22, 1.81, 28.33], [-8.37, -2.65, 28.33], [-1.37, 2.26, 26.99], [-3.76, -0.03, 26.99], [-4.54, 3.19, 26.99]], "relaxed_positions_A": [[-5.79, -3.35, 6.71], [-3.86, -2.23, 7.53], [-5.79, -1.12, 8.34], [-3.86, -2.23, 9.92], [-5.79, -1.12, 10.7], [-5.79, -3.34, 11.48], [-5.79, -1.11, 13.06], [-5.79, -3.34, 13.85], [-3.86, -2.23, 14.64], [-5.79, -3.34, 16.21], [-3.86, -2.23, 17.0], [-5.79, -1.11, 17.79], [-3.86, -2.23, 19.37], [-5.79, -1.12, 20.16], [-5.79, -3.35, 20.95], [-5.79, -1.12, 22.56], [-5.79, -3.35, 23.3], [-3.87, -2.23, 24.25], [-7.72, -0.01, 6.71], [-5.79, 1.11, 7.53], [-7.72, 2.23, 8.34], [-5.79, 1.11, 9.92], [-7.72, 2.23, 10.7], [-7.72, 0.0, 11.48], [-7.72, 2.23, 13.06], [-7.72, 0.0, 13.85], [-5.79, 1.11, 14.64], [-7.72, 0.0, 16.21], [-5.79, 1.11, 17.0], [-7.72, 2.23, 17.79], [-5.79, 1.11, 19.37], [-7.72, 2.23, 20.16], [-7.72, -0.01, 20.95], [-7.72, 2.21, 22.56], [-7.72, -0.01, 23.31], [-5.79, 1.12, 24.26], [-3.86, -0.01, 6.71], [-1.93, 1.11, 7.53], [-3.86, 2.23, 8.34], [-1.93, 1.11, 9.92], [-3.86, 2.23, 10.7], [-3.86, 0.0, 11.48], [-3.86, 2.23, 13.06], [-3.86, 0.0, 13.85], [-1.93, 1.11, 14.64], [-3.86, 0.0, 16.21], [-1.93, 1.11, 17.0], [-3.86, 2.23, 17.79], [-1.93, 1.11, 19.38], [-3.86, 2.23, 20.16], [-3.86, -0.0, 20.96], [-3.86, 2.23, 22.56], [-3.87, -0.0, 23.31], [-1.94, 1.11, 24.26], [-5.79, 3.34, 6.71], [-3.86, 4.46, 7.53], [-5.79, 5.57, 8.34], [-3.86, 4.46, 9.92], [-5.79, 5.57, 10.7], [-5.79, 3.34, 11.48], [-5.79, 5.57, 13.06], [-5.79, 3.34, 13.85], [-3.86, 4.46, 14.64], [-5.79, 3.34, 16.21], [-3.86, 4.46, 17.0], [-5.79, 5.57, 17.79], [-3.86, 4.46, 19.37], [-5.79, 5.57, 20.16], [-5.79, 3.34, 20.95], [-5.78, 5.57, 22.55], [-5.79, 3.34, 23.3], [-3.86, 4.46, 24.27], [-9.65, 3.34, 6.71], [-7.72, 4.46, 7.53], [-7.72, -4.46, 8.34], [-7.72, 4.46, 9.92], [-7.72, -4.46, 10.7], [0.0, 0.0, 11.48], [-7.72, -4.46, 13.06], [0.0, 0.0, 13.85], [-7.72, 4.46, 14.64], [0.0, 0.0, 16.21], [-7.72, 4.46, 17.0], [-7.72, -4.46, 17.79], [-7.72, 4.46, 19.38], [-7.72, -4.46, 20.16], [-1.93, 10.03, 20.96], [-7.73, -4.46, 22.55], [-0.0, -0.0, 23.31], [-7.72, 4.46, 24.19], [-1.93, 3.34, 6.71], [-7.72, -2.23, 7.53], [-1.92, 5.57, 8.34], [-7.72, -2.23, 9.92], [-1.93, 5.57, 10.7], [-1.93, 3.34, 11.48], [-1.93, 5.57, 13.06], [-1.93, 3.34, 13.85], [-7.72, -2.23, 14.64], [-1.93, 3.34, 16.21], [-7.72, -2.23, 17.0], [-1.93, 5.57, 17.79], [-7.72, -2.23, 19.37], [-1.93, 5.57, 20.16], [-1.93, 3.34, 20.95], [-1.93, 5.57, 22.56], [-1.94, 3.34, 23.31], [-7.73, -2.23, 24.26], [-3.86, 6.68, 6.71], [-1.93, 7.8, 7.53], [-1.92, -1.12, 8.34], [-1.93, 7.8, 9.92], [-1.93, -1.12, 10.7], [-3.86, 6.69, 11.48], [-1.93, -1.11, 13.06], [-3.86, 6.69, 13.85], [-1.93, 7.8, 14.64], [-3.86, 6.69, 16.21], [-1.93, 7.8, 17.0], [-1.93, -1.11, 17.79], [-1.93, 7.8, 19.38], [-1.93, -1.12, 20.16], [-3.86, 6.69, 20.95], [-1.93, -1.12, 22.56], [-3.86, 6.69, 23.31], [-1.93, 7.79, 24.26], [-4.44, -1.99, 47.02], [-5.91, 4.75, 47.02], [-7.05, -4.03, 47.02], [-5.15, -3.77, 45.68], [-2.58, -1.54, 45.67], [-5.23, 6.72, 44.33], [-7.62, 4.43, 44.33], [-6.47, -2.39, 44.33], [-5.72, 4.7, 41.23], [-3.33, 6.98, 41.23], [-2.55, 3.77, 41.23], [-6.44, 2.92, 39.89], [-3.87, 5.15, 39.88], [-4.59, 3.37, 38.54], [-5.05, 6.66, 38.54], [-1.97, 5.41, 38.54], [-7.01, -4.22, 35.44], [-4.62, -1.93, 35.44], [-5.76, 4.88, 35.44], [-3.87, 5.15, 34.09], [-5.15, -3.77, 34.09], [-2.01, 5.6, 32.75], [-4.4, 3.32, 32.75], [-5.19, 6.53, 32.75], [-4.45, -1.98, 29.65], [-5.88, 4.76, 29.66], [-7.06, -4.04, 29.67], [-5.15, -3.76, 28.33], [-2.58, -1.54, 28.31], [-5.21, 6.7, 26.92], [-7.66, 4.43, 26.98], [-6.47, -2.35, 26.94], [-8.3, 2.47, 47.02], [-7.84, -0.82, 47.02], [-3.19, 7.11, 47.02], [-9.02, 0.69, 45.68], [-6.44, 2.92, 45.67], [-7.16, 1.14, 44.33], [-1.83, 5.54, 44.33], [-2.61, 8.76, 44.33], [-7.65, -0.88, 41.23], [-5.26, 1.41, 41.23], [-4.48, -1.8, 41.23], [-8.37, -2.65, 39.89], [-5.8, -0.42, 39.88], [-6.52, -2.2, 38.54], [-6.98, 1.09, 38.54], [-3.9, -0.16, 38.54], [-3.15, 6.93, 35.44], [-8.48, 2.52, 35.44], [-7.69, -0.69, 35.44], [-5.8, -0.42, 34.09], [-9.02, 0.69, 34.09], [-3.94, 0.03, 32.75], [-6.33, -2.26, 32.75], [-7.12, 0.96, 32.75], [-8.3, 2.47, 29.66], [-7.82, -0.82, 29.66], [-3.2, 7.09, 29.65], [-9.02, 0.69, 28.32], [-6.44, 2.91, 28.32], [-7.15, 1.14, 26.93], [-1.85, 5.54, 26.92], [-2.6, 8.8, 26.94], [-2.5, 3.58, 47.02], [-2.04, 0.29, 47.02], [-5.12, 1.54, 47.02], [-3.22, 1.81, 45.68], [-8.37, -2.65, 45.67], [-1.37, 2.26, 44.33], [-3.76, -0.03, 44.33], [-4.54, 3.19, 44.33], [-1.86, 0.24, 41.23], [-7.19, -4.16, 41.23], [-8.34, 2.65, 41.23], [-2.58, -1.54, 39.89], [-7.73, -6.0, 39.88], [-2.65, 8.95, 38.54], [-1.18, 2.2, 38.54], [-7.76, 4.3, 38.54], [-5.08, 1.35, 35.44], [-2.69, 3.64, 35.44], [-1.9, 0.42, 35.44], [-7.73, -6.0, 34.09], [-3.22, 1.81, 34.09], [-7.8, 4.49, 32.75], [-2.47, 8.89, 32.75], [-1.33, 2.07, 32.75], [-2.52, 3.6, 29.66], [-2.03, 0.29, 29.65], [-5.12, 1.52, 29.65], [-3.22, 1.81, 28.32], [-8.37, -2.64, 28.33], [-1.34, 2.25, 26.96], [-3.75, -0.03, 26.91], [-4.55, 3.19, 26.92]], "largest_force_eV_per_A": 0.055}, "notes_on_the_results": {"warnings": ["The joined cell has next to no gap in r²SCAN, so the offsets depend on how the states there are filled.", "Real CrCl₃ is an antiferromagnet, whose ferromagnetic layers alternate in direction."]}, "run_times": ["structure search with the learned potential PET-MAD and D3 (222 atoms): 226 s on 16 vCPUs (AMD EPYC).", "r²SCAN+rVV10 potentials and edges of a bulk crystal in our DFT code, 2 runs (3 to 8 atoms): 9 to 11 s each on 16 vCPUs (AMD EPYC).", "HSE06 band edges of a bulk crystal in our DFT code, 2 runs (3 to 8 atoms): 6 to 15 s each on 16 vCPUs (AMD EPYC, Intel Xeon).", "r²SCAN+rVV10 relaxation of a slab in our DFT code, 4 runs (96 to 222 atoms): 87 to 6,065 s each on 16 vCPUs (Intel Xeon).", "r²SCAN+rVV10 single point of a slab in our DFT code, 3 runs (96 to 222 atoms): 83 to 1,053 s each on 16 vCPUs (Intel Xeon)."]}